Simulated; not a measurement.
{"material": "Fd-3m ZrW₂(111) on Fm-3m ZrO₂(111)", "family": "metals on semiconductors and insulators", "design": {"substrate": "ZrO2 Fm-3m", "film": "ZrW2", "fit": 1}, "method": "One abrupt interface between two stoichiometric slabs in vacuum, at 0 K, with the film strained to the substrate. Indices are on the axes of each space group's standard setting. Each crystal was relaxed beforehand in r²SCAN+rVV10 in VASP. The learned potential PET-MAD ranked its faces and endings, and with D3 chose the arrangement, and but for magnetic metals and some other magnets set the film's thinning and inner displacements and each slab's far face, which DFT holds as they are. r²SCAN+rVV10 in our DFT code (PAW, 480 eV, dipole correction) relaxed up to 6 Å on each side of the interface, and the same atoms of each slab alone, for up to three pairs of endings. The values are those of the pair with the highest work of separation less the cost of its two cuts, which is the potential's less what the bare slabs gain in DFT. Band edges are those of the unstrained bulk crystals in HSE06, plus any spin–orbit shift from r²SCAN in VASP, lined up by the atoms' potentials in each slab's middle, and followed to the interface along any field there.", "check_against_measurements": {"summary": "The barriers were compared with published measurements on 249 pairs, whatever face was measured and with a pair's two barriers related by its measured gap, and were 0.45 eV off for electrons and 0.53 for holes (root mean square), with the largest misses on wide gaps. Their differences between two substrates under one metal beat predicting none, though for electrons only narrowly without the gaps of over 5 eV, but those between two metals on one substrate didn't: they were 0.44 eV off against 0.38, though 70% of those measured at 0.2 eV or more had the right sign. The works were compared with those of 62 pairs, mostly from liquid drops on ceramics or glass and then raised by 28% (the median by which the solid metals' calculated surface energies exceed their liquids' measured surface tensions), and were 0.76 J/m² too high on average, most of all on nitrides, SiC and diamond, and their differences were worse than predicting none (1.04 against 0.54 J/m²). The dipole is unchecked. Where two metals' barriers were calculated to differ by 0.65 eV or more, the measured difference was typically a third of that, so a ranking of metals is the calculation's, and may not hold in real contacts. The 25 electron barriers that were calculated at 0.6 eV or less, with 1.5 eV or more for holes, were 0.5 eV too low on average. About a fifth of the library was added after this comparison: most of its magnets, ordered alloys and semimetals, every crystal of over 24 atoms, and those with Pr, Nd or a noble gas. Eleven electron barriers with those metals, seven of them Cr's, were then 0.77 eV off, or 0.43 without Cr on BN, which was 2.2 eV too low. Three more were stopped unfinished.", "properties": {"electron barrier": {"bar": "missed, with an error in a change of substrate of 0.63 eV, against a bar of 0.40 and 1.31 for predicting no change", "least_change_taken_as_resolved": "0.65 eV"}, "hole barrier": {"bar": "missed, with an error in a change of substrate of 0.80 eV, against a bar of 0.40 and 1.71 for predicting no change", "least_change_taken_as_resolved": "0.8 eV"}}, "failed": {"a barrier's change between two metals on one substrate": "an error of 0.44 eV, against a bar of 0.40 and 0.38 for predicting no change", "work of separation": "an error in a change of 1.04 J/m², against a bar of 0.45 and 0.54 for predicting no change"}}, "known_limit": "Against measurements of liquid metals on crystals with a gap, this method's works of separation did worse than predicting no change. They are those of ideal, clean faces, and can be many times the measured ones, above all on diamond, SiC and nitrides. Our DFT code often warns that a k-mesh, which is shifted off Γ, lacks the crystal's symmetry. For 107 bulk crystals with that warning, the HSE06 gaps were within 0.1 eV of VASP's. Its effect on the slabs is untested.", "warnings": ["Nothing tests how far the two crystals would react in time, or whether this interface could be grown. Other faces, endings or oxygen contents can give very different values."], "caution": "Some of these results are doubtful; see the notes after them.", "substrate": {"formula": "ZrO2", "space_group": "Fm-3m", "lattice_lengths_A": [5.081, 5.081, 5.081], "face": "(111)", "cells_in_the_ending": 1, "outer_planes_before_relaxing": "O, Zr at 0.7 Å, O at 1.5 Å, O at 2.9 Å", "on_the_relaxed_bare_face": "each element's outermost atom lies at a depth of 0.0 Å for O and 0.8 Å for Zr", "hse06_gap_eV": 5.0, "r2scan_rvv10_gap_without_spin_orbit_coupling_eV": 3.89, "spin_orbit_coupling_included": true, "bare_ionisation_energy_eV": 7.88, "bare_electron_affinity_eV": 2.88}, "film": {"formula": "ZrW2", "space_group": "Fd-3m", "lattice_lengths_A": [7.607, 7.607, 7.607], "face": "(111)", "cells_in_the_ending": 1, "outer_planes_before_relaxing": "W₃, Zr at 1.6 Å, W at 2.2 Å, Zr at 2.7 Å", "on_the_relaxed_bare_face": "each element's outermost atom lies at a depth of 0.0 Å for W and 1.4 Å for Zr", "note": "The lattice lengths are the unstrained crystal's, and the bare levels the strained film's.", "bare_work_function_eV": 4.97}, "fit": "3 cells of ZrW₂(111) on 7 of ZrO₂(111), with [1-21] along [2-31], in 78.2 Å² and 201 atoms; the film is strained by +2.0% and +2.0% in the plane and −1.4% along its normal", "values": {"electron_barrier_eV": 1.0, "hole_barrier_eV": 4.0, "work_of_separation_J_per_m2": 2.32, "shortest_distance_across_A": 2.06, "interface_dipole_eV": 1.09}, "standard_errors": {}, "definitions": {"electron_barrier_eV": "The substrate's conduction edge less the Fermi level.", "hole_barrier_eV": "The Fermi level less the substrate's valence edge.", "work_of_separation_J_per_m2": "The energy to part the interface into two relaxed slabs, with the film still strained.", "shortest_distance_across_A": "The shortest distance between an atom of the substrate and one of the film.", "interface_dipole_eV": "How far joining raises the film's levels against the substrate's, from where a common vacuum level puts them."}, "search": ["the learned potential PET-MAD, with D3's dispersion, relaxed 48 placings of 3 pairs of endings, and has a work of separation of 2.45 J/m² for this one", "ZrO₂ ends, before relaxing and in one cell of its face, in O, Zr at 0.7 Å, O at 1.5 Å, O at 2.9 Å", "ZrW₂ ends, before relaxing and in one cell of its face, in W₃, Zr at 1.6 Å, W at 2.2 Å, Zr at 2.7 Å"], "other_endings": ["in the same DFT with ZrW₂ ending in Zr, W at 0.5 Å, Zr at 1.1 Å, W₃ at 2.7 Å, which ranks 0.20 J/m² behind: electron barrier 0.94 eV, hole barrier 4.06 eV, dipole −0.35 eV and work of separation 2.13 J/m², with a bare work function of 3.47 eV for ZrW₂ and W–O nearest across (its joined cell's furthest atom, of O, moved 1.72 Å; less sure, for a rearranged joined cell and the start of a reaction or of mixing)", "in the same DFT with ZrW₂ ending in Zr, W₃ at 1.6 Å, which ranks 1.33 J/m² behind: electron barrier 0.58 eV, hole barrier 4.41 eV, dipole −0.50 eV and work of separation 1.21 J/m², with a bare work function of 2.97 eV for ZrW₂ and Zr–O nearest across (its joined cell's furthest atom, of Zr, moved 0.60 Å)"], "bonding": "shortest distance across 2.06 Å (W–O, the film's atom first); contacts within 1.17 times their covalent radii and 0.7 Å of both atoms' shortest: W–O 15.3 per nm² at 2.06–2.31 Å, Zr–O 1.3 per nm² at 2.21 Å, W–Zr 2.6 per nm² at 2.77–2.80 Å", "structure": {"cell_A": [[-1.796, 9.334, 0.0], [-7.185, -6.223, 0.0], [0.0, 0.0, 46.08]], "symbols": "O Zr O O Zr O O Zr O O Zr O O Zr O O Zr O O Zr O O Zr O O Zr O O Zr O O Zr O O Zr O O Zr O O Zr O O Zr O O Zr O O Zr O O Zr O O Zr O O Zr O O Zr O O Zr O O Zr O O Zr O O Zr O O Zr O O Zr O O Zr O O Zr O O Zr O O Zr O O Zr O O Zr O O Zr O O Zr O O Zr O O Zr O O Zr O O Zr O O Zr O O Zr O O Zr O O Zr O O Zr O O Zr O O Zr O O Zr O O Zr O O Zr O Zr W Zr W W W Zr W Zr W W W Zr W Zr W W W Zr W Zr W W W Zr W Zr W W W Zr W Zr W W W Zr W Zr W W W Zr W Zr W W W Zr W Zr W W W", "substrate_atoms": 147, "positions_from_the_learned_potential_A": [[-5.39, -1.04, 6.98], [-5.39, -3.12, 7.78], [-3.59, -2.08, 8.52], [-5.39, -3.11, 9.93], [-3.6, -2.08, 10.67], [-5.39, -1.04, 11.4], [-3.59, -2.07, 12.87], [-5.39, -1.04, 13.6], [-5.39, -3.11, 14.34], [-5.39, -1.04, 15.8], [-5.39, -3.11, 16.54], [-3.59, -2.07, 17.27], [-5.39, -3.11, 18.74], [-3.59, -2.07, 19.47], [-5.39, -1.04, 20.2], [-3.63, -2.08, 21.72], [-5.39, -1.03, 22.37], [-5.54, -3.08, 23.28], [-5.25, -0.85, 24.75], [-5.13, -2.92, 25.46], [-3.31, -2.07, 26.16], [-7.18, 2.07, 6.98], [-7.19, -0.01, 7.78], [-5.39, 1.04, 8.52], [-7.18, -0.0, 9.93], [-5.39, 1.03, 10.67], [-7.18, 2.07, 11.4], [-5.39, 1.04, 12.87], [-7.19, 2.07, 13.6], [-7.19, 0.0, 14.34], [-7.19, 2.07, 15.8], [-7.19, 0.0, 16.54], [-5.39, 1.04, 17.27], [-7.19, 0.0, 18.74], [-5.39, 1.04, 19.47], [-7.19, 2.07, 20.2], [-5.38, 1.04, 21.71], [-7.19, 2.07, 22.38], [-7.16, -0.07, 23.1], [-7.16, 1.85, 24.79], [-7.15, -0.24, 25.33], [-5.4, 1.16, 26.69], [-3.59, 2.07, 6.98], [-3.59, -0.01, 7.78], [-1.79, 1.04, 8.52], [-3.59, -0.0, 9.93], [-1.8, 1.03, 10.67], [-3.59, 2.07, 11.4], [-1.8, 1.04, 12.87], [-3.59, 2.07, 13.6], [-3.59, 0.0, 14.34], [-3.59, 2.07, 15.8], [-3.59, 0.0, 16.54], [-1.8, 1.04, 17.27], [-3.59, 0.0, 18.74], [-1.8, 1.04, 19.47], [-3.59, 2.07, 20.2], [-1.78, 1.04, 21.68], [-3.61, 2.08, 22.42], [-3.54, 0.03, 23.12], [-3.79, 2.1, 24.72], [-3.32, 0.06, 25.28], [-2.89, 2.22, 27.41], [-5.39, 5.19, 6.98], [-5.39, 3.1, 7.78], [-3.59, 4.15, 8.52], [-5.39, 3.11, 9.93], [-3.6, 4.15, 10.67], [-5.39, 5.18, 11.4], [-3.59, 4.15, 12.87], [-5.39, 5.19, 13.6], [-5.39, 3.11, 14.34], [-5.39, 5.19, 15.8], [-5.39, 3.11, 16.54], [-3.59, 4.15, 17.27], [-5.39, 3.11, 18.74], [-3.59, 4.15, 19.47], [-5.39, 5.19, 20.2], [-3.58, 4.09, 21.73], [-5.43, 5.16, 22.34], [-5.49, 3.12, 23.15], [-5.39, 5.23, 24.51], [-5.56, 3.24, 25.34], [-3.75, 4.42, 26.21], [-7.18, -4.15, 6.98], [-1.8, 9.33, 7.78], [-7.18, 4.15, 8.52], [-8.98, 3.11, 9.93], [-7.19, 4.15, 10.67], [-7.18, -4.15, 11.4], [-7.19, 4.15, 12.87], [-7.19, -4.15, 13.6], [-0.0, 0.0, 14.34], [-7.19, -4.15, 15.8], [-0.0, 0.0, 16.54], [-7.19, 4.15, 17.27], [-0.0, 0.0, 18.74], [-7.19, 4.15, 19.47], [-7.19, -4.15, 20.2], [-7.19, 4.18, 21.65], [-7.19, -4.15, 22.31], [-7.07, -6.08, 23.28], [-1.43, 1.23, 25.6], [-1.76, 9.05, 25.5], [-7.51, 4.36, 25.63], [-1.79, 5.19, 6.98], [-1.8, 3.1, 7.78], [-7.18, -2.08, 8.52], [-1.8, 3.11, 9.93], [-7.19, -2.08, 10.67], [-1.8, 5.18, 11.4], [-7.19, -2.07, 12.87], [-1.8, 5.19, 13.6], [-1.8, 3.11, 14.34], [-1.8, 5.19, 15.8], [-1.8, 3.11, 16.54], [-7.19, -2.07, 17.27], [-1.8, 3.11, 18.74], [-7.19, -2.07, 19.47], [-1.8, 5.19, 20.2], [-7.2, -2.09, 21.65], [-1.75, 5.14, 22.36], [-1.72, 3.03, 23.3], [-1.82, 5.24, 24.59], [-2.07, 3.23, 25.56], [-7.18, -2.48, 25.63], [-1.79, -1.04, 6.98], [-3.59, 6.21, 7.78], [-1.79, 7.26, 8.52], [-3.59, 6.22, 9.93], [-1.8, 7.26, 10.67], [-1.8, -1.04, 11.4], [-1.8, 7.26, 12.87], [-1.8, -1.04, 13.6], [-3.59, 6.22, 14.34], [-1.8, -1.04, 15.8], [-3.59, 6.22, 16.54], [-1.8, 7.26, 17.27], [-3.59, 6.22, 18.74], [-1.8, 7.26, 19.47], [-1.8, -1.04, 20.2], [-1.78, 7.31, 21.73], [-1.79, -1.0, 22.32], [-3.58, 6.2, 22.99], [-1.72, -1.07, 24.48], [-3.62, 6.21, 25.04], [-2.25, 7.14, 26.39], [-4.76, -2.05, 39.1], [-2.36, 0.03, 38.61], [-7.15, -4.13, 38.13], [-3.56, -1.01, 36.59], [-6.25, -1.53, 36.59], [-4.46, -3.6, 36.59], [-7.15, -4.12, 34.95], [-4.75, -2.05, 34.41], [-2.36, 0.03, 33.87], [-5.96, -3.1, 32.2], [-3.24, -2.57, 32.21], [-6.86, -5.67, 32.21], [-2.34, 0.01, 30.63], [-7.17, -4.12, 29.98], [-4.78, -2.1, 29.47], [-1.22, 1.08, 27.83], [-5.66, -4.77, 27.77], [-7.24, -2.45, 27.79], [-8.35, 2.1, 39.1], [-5.95, 4.18, 38.61], [-3.55, 6.24, 38.13], [-7.15, 3.13, 36.59], [-0.86, -0.5, 36.59], [-8.05, 0.55, 36.59], [-3.56, 6.25, 34.95], [-8.35, 2.1, 34.41], [-5.95, 4.18, 33.87], [-2.37, 7.29, 32.21], [-6.86, 1.59, 32.28], [-3.25, 4.71, 32.22], [-5.95, 4.2, 30.67], [-3.56, 6.26, 29.98], [-8.36, 2.14, 29.51], [-4.77, 5.01, 27.96], [-1.86, 5.88, 27.96], [-2.19, -1.41, 27.87], [-2.96, 3.14, 39.1], [-7.75, -1.01, 38.61], [-5.35, 1.06, 38.13], [-1.76, 4.17, 36.59], [-4.45, 3.65, 36.59], [-2.66, 1.58, 36.59], [-5.35, 1.06, 34.95], [-2.96, 3.14, 34.41], [-7.75, -1.01, 33.87], [-4.13, 2.12, 32.27], [-1.45, 2.63, 32.2], [-5.04, -0.52, 32.27], [-7.75, -1.02, 30.65], [-5.33, 1.06, 30.23], [-2.9, 3.16, 29.44], [-6.54, -0.01, 28.12], [-3.89, 0.55, 28.13], [-5.8, 2.67, 28.19]], "relaxed_positions_A": [[-5.39, -1.04, 6.98], [-5.39, -3.12, 7.78], [-3.59, -2.08, 8.52], [-5.39, -3.11, 9.93], [-3.6, -2.08, 10.67], [-5.39, -1.04, 11.4], [-3.59, -2.07, 12.87], [-5.39, -1.04, 13.6], [-5.39, -3.11, 14.34], [-5.39, -1.04, 15.8], [-5.39, -3.11, 16.54], [-3.59, -2.07, 17.27], [-5.39, -3.11, 18.74], [-3.59, -2.07, 19.47], [-5.39, -1.04, 20.2], [-3.64, -2.08, 21.7], [-5.37, -1.02, 22.43], [-5.55, -3.1, 23.25], [-5.23, -0.86, 24.73], [-5.14, -2.93, 25.49], [-3.29, -2.14, 26.2], [-7.18, 2.07, 6.98], [-7.19, -0.01, 7.78], [-5.39, 1.04, 8.52], [-7.18, -0.0, 9.93], [-5.39, 1.03, 10.67], [-7.18, 2.07, 11.4], [-5.39, 1.04, 12.87], [-7.19, 2.07, 13.6], [-7.19, 0.0, 14.34], [-7.19, 2.07, 15.8], [-7.19, 0.0, 16.54], [-5.39, 1.04, 17.27], [-7.19, 0.0, 18.74], [-5.39, 1.04, 19.47], [-7.19, 2.07, 20.2], [-5.38, 1.04, 21.71], [-7.2, 2.04, 22.47], [-7.17, -0.08, 23.09], [-7.18, 1.84, 24.76], [-7.15, -0.26, 25.41], [-5.37, 1.2, 26.69], [-3.59, 2.07, 6.98], [-3.59, -0.01, 7.78], [-1.79, 1.04, 8.52], [-3.59, -0.0, 9.93], [-1.8, 1.03, 10.67], [-3.59, 2.07, 11.4], [-1.8, 1.04, 12.87], [-3.59, 2.07, 13.6], [-3.59, 0.0, 14.34], [-3.59, 2.07, 15.8], [-3.59, 0.0, 16.54], [-1.8, 1.04, 17.27], [-3.59, 0.0, 18.74], [-1.8, 1.04, 19.47], [-3.59, 2.07, 20.2], [-1.77, 1.05, 21.64], [-3.63, 2.09, 22.49], [-3.52, 0.03, 23.11], [-3.79, 2.1, 24.73], [-3.31, 0.03, 25.34], [-2.88, 2.26, 27.45], [-5.39, 5.19, 6.98], [-5.39, 3.1, 7.78], [-3.59, 4.15, 8.52], [-5.39, 3.11, 9.93], [-3.6, 4.15, 10.67], [-5.39, 5.18, 11.4], [-3.59, 4.15, 12.87], [-5.39, 5.19, 13.6], [-5.39, 3.11, 14.34], [-5.39, 5.19, 15.8], [-5.39, 3.11, 16.54], [-3.59, 4.15, 17.27], [-5.39, 3.11, 18.74], [-3.59, 4.15, 19.47], [-5.39, 5.19, 20.2], [-3.59, 4.08, 21.71], [-5.45, 5.15, 22.36], [-5.49, 3.13, 23.14], [-5.39, 5.24, 24.49], [-5.57, 3.25, 25.43], [-3.74, 4.47, 26.22], [-7.18, -4.15, 6.98], [-1.8, 9.33, 7.78], [-7.18, 4.15, 8.52], [-8.98, 3.11, 9.93], [-7.19, 4.15, 10.67], [-7.18, -4.15, 11.4], [-7.19, 4.15, 12.87], [-7.19, -4.15, 13.6], [0.0, 0.0, 14.34], [-7.19, -4.15, 15.8], [0.0, 0.0, 16.54], [-7.19, 4.15, 17.27], [0.0, 0.0, 18.74], [-7.19, 4.15, 19.47], [-7.19, -4.15, 20.2], [-7.2, 4.17, 21.62], [-7.19, -4.15, 22.32], [-7.1, -6.07, 23.27], [-1.45, 1.22, 25.61], [-1.76, 9.06, 25.56], [-7.54, 4.38, 25.61], [-1.79, 5.19, 6.98], [-1.8, 3.1, 7.78], [-7.18, -2.08, 8.52], [-1.8, 3.11, 9.93], [-7.19, -2.08, 10.67], [-1.8, 5.18, 11.4], [-7.19, -2.07, 12.87], [-1.8, 5.19, 13.6], [-1.8, 3.11, 14.34], [-1.8, 5.19, 15.8], [-1.8, 3.11, 16.54], [-7.19, -2.07, 17.27], [-1.8, 3.11, 18.74], [-7.19, -2.07, 19.47], [-1.8, 5.19, 20.2], [-7.19, -2.1, 21.61], [-1.74, 5.11, 22.4], [-1.72, 3.04, 23.28], [-1.82, 5.25, 24.58], [-2.05, 3.23, 25.62], [-7.18, -2.48, 25.6], [-1.79, -1.04, 6.98], [-3.59, 6.21, 7.78], [-1.79, 7.26, 8.52], [-3.59, 6.22, 9.93], [-1.8, 7.26, 10.67], [-1.8, -1.04, 11.4], [-1.8, 7.26, 12.87], [-1.8, -1.04, 13.6], [-3.59, 6.22, 14.34], [-1.8, -1.04, 15.8], [-3.59, 6.22, 16.54], [-1.8, 7.26, 17.27], [-3.59, 6.22, 18.74], [-1.8, 7.26, 19.47], [-1.8, -1.04, 20.2], [-1.77, 7.32, 21.7], [-1.77, -0.97, 22.35], [-3.58, 6.2, 22.95], [-1.72, -1.09, 24.48], [-3.62, 6.2, 25.0], [-2.31, 7.12, 26.41], [-4.76, -2.05, 39.09], [-2.36, 0.03, 38.6], [-7.15, -4.13, 38.12], [-3.56, -1.01, 36.59], [-6.25, -1.53, 36.58], [-4.46, -3.6, 36.58], [-7.15, -4.12, 34.94], [-4.75, -2.04, 34.41], [-2.36, 0.03, 33.87], [-5.95, -3.09, 32.21], [-3.26, -2.56, 32.22], [-6.86, -5.67, 32.22], [-2.33, 0.02, 30.63], [-7.15, -4.11, 30.0], [-4.77, -2.09, 29.47], [-1.23, 1.09, 27.84], [-5.67, -4.74, 27.76], [-7.28, -2.44, 27.75], [-8.35, 2.1, 39.09], [-5.95, 4.18, 38.6], [-3.55, 6.25, 38.12], [-7.15, 3.14, 36.59], [-0.86, -0.49, 36.58], [-8.05, 0.55, 36.58], [-3.55, 6.25, 34.94], [-8.35, 2.1, 34.41], [-5.95, 4.18, 33.87], [-2.37, 7.29, 32.22], [-6.87, 1.59, 32.28], [-3.25, 4.71, 32.22], [-5.95, 4.22, 30.64], [-3.56, 6.25, 30.0], [-8.38, 2.14, 29.54], [-4.84, 5.08, 27.92], [-1.87, 5.83, 27.97], [-2.11, -1.43, 27.88], [-2.96, 3.14, 39.09], [-7.75, -1.01, 38.6], [-5.35, 1.06, 38.12], [-1.76, 4.17, 36.59], [-4.45, 3.66, 36.58], [-2.66, 1.59, 36.58], [-5.35, 1.07, 34.94], [-2.96, 3.14, 34.41], [-7.75, -1.0, 33.87], [-4.14, 2.13, 32.27], [-1.45, 2.63, 32.22], [-5.05, -0.51, 32.27], [-7.76, -1.03, 30.64], [-5.33, 1.08, 30.21], [-2.93, 3.14, 29.47], [-6.53, -0.02, 28.1], [-3.9, 0.57, 28.11], [-5.85, 2.65, 28.16]], "largest_force_eV_per_A": 0.016}, "notes_on_the_results": {"warnings": ["The joined cell has rearranged, moving an atom of O in ZrO₂ by 2.1 Å, and another search could end elsewhere.", "The crystals have begun to react or mix, and the values include that. These atoms have lost at least half of their shortest bonds to their own crystal, and are bonded to the other: 1 O of ZrO₂ (from Zr to W)."]}, "run_times": ["structure search with the learned potential PET-MAD and D3 (201 atoms): 729 s on 16 vCPUs (Intel Xeon).", "r²SCAN+rVV10 potentials and edges of a bulk crystal in our DFT code (3 atoms): 3 s on 16 vCPUs (AMD EPYC).", "HSE06 band edges of a bulk crystal in our DFT code (3 atoms): 7 s on 16 vCPUs (Intel Xeon).", "r²SCAN+rVV10 relaxation of a slab in our DFT code, 7 runs (54 to 201 atoms): 39 to 1,593 s each on 16 vCPUs (AMD EPYC, Intel Xeon).", "r²SCAN+rVV10 single point of a slab in our DFT code, 3 runs (201 atoms): 240 to 325 s each on 60 vCPUs (AMD EPYC).", "r²SCAN+rVV10 single point of a slab in our DFT code, 4 runs (54 to 147 atoms): 49 to 144 s each on 16 vCPUs (AMD EPYC, Intel Xeon)."]}